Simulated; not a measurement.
{"formula": "Y5W2C7", "space_group": "Cmmm", "property": "electric field gradients and quadrupole couplings", "method": {"name": "r²SCAN", "program": "dft", "known_error": "In our tests on 74 crystals, 83 quadrupole couplings of various elements lay typically 10% from the measured ones, and within 25% four times in five, though small ones can be far off."}, "notes": ["The gradients are for atoms at rest. Vzz is the tensor's principal value of largest size. A site's number counts its element's sites in the structure's order.", "Spin–orbit coupling is left out, which can move the gradients at and beside W. In our tests it moved some heavy elements' by next to nothing, and Bi's in Bi₂Se₃ by over half.", "We haven't compared a gradient at W with measurement, so the known error doesn't cover it."], "caution": "Some of these results are doubtful; see the notes after them.", "structure": {"cell": {"a": 8.063, "b": 14.81, "c": 3.414}, "sites": [["Y", "2a", 0, 0, 0], ["Y", "8q", 0.2019, 0.3709, 0.5], ["W", "4i", 0, 0.2131, 0], ["C", "2b", 0.5, 0, 0], ["C", "4e", 0.25, 0.25, 0], ["C", "4g", 0.333, 0, 0], ["C", "4j", 0, 0.1259, 0.5]], "relaxed_in": "r²SCAN", "starting_structure": "a guess, made by putting other elements into another crystal's structure, and relaxing or resizing it with learned potentials"}, "values": {"sites": {"Y1": {"Vzz_1e21_V_per_m2": 12.3, "asymmetry": 0.1}, "Y2": {"Vzz_1e21_V_per_m2": 6.14, "asymmetry": 0.26}, "W": {"Vzz_1e21_V_per_m2": -41.8, "asymmetry": 0.67}, "C1": {"Vzz_1e21_V_per_m2": -4.33, "asymmetry": 0.12, "Vzz_axis": "along a (towards a neighbouring C)"}, "C2": {"Vzz_1e21_V_per_m2": -2.57, "asymmetry": 0.22, "Vzz_axis": "at 12° to its shortest bond (to W)"}, "C3": {"Vzz_1e21_V_per_m2": -0.53, "asymmetry": 0.17, "Vzz_axis": "along a (towards a neighbouring C)"}, "C4": {"Vzz_1e21_V_per_m2": 0.23, "asymmetry": 0.49, "Vzz_axis": "along c"}}}, "ground_state": {"method": "r²SCAN", "program": "dft", "energy_above_hull_meV_per_atom": 0, "magnetic_order": "none"}, "notes_on_the_results": {"notes": ["By Löwdin's projections, C1's p orbital along the axis of Vzz holds 1.10 electrons, and the two across it 0.99 each on average; C2's p orbital along the axis of Vzz holds 1.24 electrons, and the two across it 1.09 each on average; C3's p orbital along the axis of Vzz holds 1.14 electrons, and the two across it 1.15 each on average. These counts move charge from anions to cations, so they compare only between sites with like neighbours, and to about 0.03 electron. In our tests an imbalance of under 0.2 electron followed the gradient poorly.", "At Y1, Y2 and W, a coarser mesh of k-points may change the gradient by up to a quarter, or by 0.04 × 10²¹ V/m² where it is small."]}, "run_times": {"this_property": ["r²SCAN single point with electric field gradients, 2 runs (14 atoms): 8 s (432 k-points) and 12 s (936 k-points) on 16 vCPUs (AMD EPYC).", "r²SCAN single point (14 atoms, 432 k-points): 11 s on 16 vCPUs (AMD EPYC).", "Together these used 8.3 vCPU-minutes."]}}